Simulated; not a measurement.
{"formula": "Hf4Ru3Ir", "space_group": "I4/mmm", "property": "Bader charges", "method": {"name": "r²SCAN, with Bader's analysis of the density", "program": "our DFT code", "known_error": "In our tests on over 100 crystals, our DFT code's and VASP's mean charges of an element differed by 0.01 e in the median, and by about 0.3 e at most, in perchlorates, where our DFT code's match a calculation with all the electrons."}, "notes": ["Sites are numbered by element in the order of the structure's list, and are given only where an element's atoms differ by 0.05 e or more.", "A Bader charge is not an oxidation state: in a salt it's usually smaller, and in an alloy it also counts how the atoms share the space.", "Our own script averages the atoms' charges, and gives any maximum of the density on a bond between two like atoms of a non-metal or metalloid to those atoms.", "Electrons between the atoms, as in an electride, count as an atom's unless the density has a maximum there.", "The values leave out spin–orbit coupling."], "caution": "The crystal's structure or ground state is in some doubt; see the notes after the results.", "values": {"mean_charges_e": {"Hf": 1.62, "Ru": -1.48, "Ir": -2.05}, "charges_of_unlike_sites_e": {"Ru1": -1.35, "Ru2": -1.54}, "mean_basin_volumes_Å3": {"Hf": 12.7, "Ru": 20.6, "Ir": 23.2}}, "structure": {"cell": {"a": 4.591, "c": 12.881}, "sites": [["Hf", "8g", 0, 0.5, 0.1256], ["Ru", "2a", 0, 0, 0], ["Ru", "4e", 0, 0, 0.2499], ["Ir", "2b", 0, 0, 0.5]], "relaxed_in": "r²SCAN", "starting_structure": "a guess, made by putting other elements into another crystal's structure, and relaxing or resizing it with learned potentials"}, "ground_state": {"method": "r²SCAN", "program": "our DFT code", "energy_above_hull_meV_per_atom": 28, "magnetic_order": "ferromagnetic", "kind_of_order_is_decided_in_this_method": false}, "notes_on_the_results": {"notes": ["The remaining notes are on the crystal's structure and ground state.", "The magnetic order is undecided, since the lowest states are too close to rank with confidence. DFT often gives a metal weak moments that the real one lacks, so this one's may not be real."]}, "run_times": {"this_property": ["Our DFT code, r²SCAN single point with Bader charges (8 atoms, 784 k-points, spin-polarised): 78 s on 4 vCPUs (AMD EPYC)."]}}